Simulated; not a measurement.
{"property": "ideal tensile strength", "host": "GaSb", "host_structure": "zinc-blende", "load": "tension along [1 1 1]", "hydrostatic_pressure_GPa": -2, "series": ["The ideal strength of zinc-blende GaSb in tension along [1 1 1], by pressure"], "definition": "The crystal is stretched along [1 1 1], which is z, with its atoms and the other five stresses relaxed. The x axis is along [1 -1 0]. The pressure, which is negative in tension, is applied first and kept. Strains are from that state, and stresses are beyond it. The ideal strength is the first peak of the true stress against the engineering strain, along a path that keeps the cell's periodicity and the symmetry that the load leaves. It is an upper bound for a crystal with no defects, and real ones usually fail far below it.", "method": "r²SCAN, PBEsol and RPBE each relaxed the crystal and followed its own path, in VASP 6.6.1 (a patched build), in a cell of 2 atoms with 4,096 k-points and Gaussian smearing of 0.1 eV. All values are from plane waves to 600 eV and the PAW datasets Ga_h and Sb_d_GW. Stresses were corrected for the basis's Pulay stress. An optimiser of ours relaxed whatever the load's symmetry leaves free, until what was left should change the stress by about 1% or 0.02 GPa, though a point, even the peak, can be some 6% high where the crystal is about to give way. The highest point was then nudged, within that symmetry, and relaxed again more tightly. A fall of under 2% or 0.03 GPa isn't counted as a peak. The peak is the highest calculated point, so its strain can be off by half a step, and its stress can be about 2% low. HSE06 is a single point at r²SCAN's peak, on 125 k-points. Its stress is the slope of its energy along that path, with r²SCAN's change to the finer mesh added, so it only estimates its own peak. The runs had no spin, and at the highest stress a start from parallel moments found no lower state. r²SCAN's path was tested near its highest stress, and further back if it was unstable there. The test took the phonons by finite displacements (Phonopy), at the 16 wavevectors of a supercell of 32 atoms with 28 k-points, and long waves in every direction from the elastic constants under that stress. It misses instabilities at other wavevectors, and any that has healed by that strain. Wavevectors are in the conventional cell's reciprocal vectors. Gaps are those on the k-mesh. There is no spin–orbit coupling, zero-point motion or temperature.", "known_errors": "Values of this sort haven't been checked against measurements. In a sample of cases, a finer k-mesh with less smearing moved most peaks by under 1%, but several metals' by up to 7%. Where a curve pauses, the mesh can also decide whether that pause counts as the first peak, and so change the value severalfold. Single points in a second code, our DFT code, on the same structures gave most peak stresses within 2%, and all over 1 GPa within 6%. Where PBEsol's peak was estimated in the same way as HSE06's, as a test, it missed that functional's own by 1% at the median, but by over 10% in a few cases.", "peak_stress_GPa": {"r2SCAN": 7.56, "PBEsol": 7.48, "RPBE": 4.88, "HSE06": 7.54}, "agreement": "The methods span 2.68 GPa, or 39% of their mean size.", "strain_at_the_peak_percent": {"r2SCAN": 13.8, "PBEsol": 15.0, "RPBE": 11.9}, "how_the_path_ends": {"r2SCAN, PBEsol and RPBE": "The stress passes through a smooth peak."}, "earlier_instability": "In r²SCAN no tested phonon or long wave is clearly unstable at a strain of 12.5%, where the stress is 99% of its highest.", "unstrained_crystal": {"space_group": "F-43m (216)", "conventional_cell_to_which_the_indices_refer": {"r2SCAN": {"a_ang": 6.221}, "PBEsol": {"a_ang": 6.2}, "RPBE": {"a_ang": 6.406}}, "structure_r2SCAN": {"cell_ang": [[-2.2, -1.27, 3.592], [2.2, -1.27, 3.592], [0.0, 2.54, 3.592]], "atoms_ang": ["Ga 0.000 0.000 0.000", "Sb 0.000 0.000 2.694"]}}, "path_r2SCAN": {"columns": ["strain_percent", "stress_GPa", "enthalpy_meV_per_atom", "volume_change_percent", "strain_along_x_percent", "strain_along_y_percent", "the_Ga–Sb_bond_that_stretches_most_ang", "gap_eV"], "rows": ["0.0 | -0.01 | 0.0 | 0.0 | 0.0 | 0.0 | 2.694 | 0.0", "1.0 | 0.89 | 0.8 | 0.7 | -0.1 | -0.1 | 2.711 | 0.0", "2.5 | 2.21 | 5.2 | 1.9 | -0.3 | -0.3 | 2.74 | 0.0", "5.0 | 4.14 | 20.1 | 3.8 | -0.6 | -0.6 | 2.792 | 0.0", "7.5 | 5.72 | 43.1 | 5.9 | -0.7 | -0.7 | 2.854 | 0.0", "10.0 | 6.84 | 72.1 | 8.1 | -0.9 | -0.9 | 2.924 | 0.0", "12.5 | 7.5 | 105.4 | 10.5 | -0.9 | -0.9 | 3.008 | 0.0", "13.8 | 7.56 | 123.1 | 11.8 | -0.9 | -0.9 | 3.061 | 0.0", "15.0 | 7.52 | 140.2 | 13.0 | -0.9 | -0.9 | 3.111 | 0.0", "15.6 | 7.36 | 148.6 | 13.6 | -0.9 | -0.9 | 3.143 | 0.0", "16.2 | 7.19 | 157.0 | 14.3 | -0.9 | -0.9 | 3.175 | 0.0", "17.5 | 6.74 | 173.0 | 15.7 | -0.8 | -0.8 | 3.242 | 0.0"]}, "tests_of_stability_r2SCAN": {"columns": ["strain_percent", "lowest_phonon", "stiffness_of_the_softest_long_wave_GPa"], "rows": ["12.5 | 1.66 THz at q = (0.5, 0.5, 0) | 12.8"]}, "path_PBEsol_strain_percent_and_stress_GPa": "0.0 -0.01; 1.0 0.84; 2.5 2.06; 5.0 3.86; 7.5 5.37; 10.0 6.56; 12.5 7.3; 15.0 7.48; 16.2 7.37; 17.5 7.06", "path_RPBE_strain_percent_and_stress_GPa": "0.0 0.02; 1.0 0.69; 2.5 1.64; 5.0 2.98; 7.5 4.04; 10.0 4.71; 11.9 4.88; 12.5 4.85; 13.8 4.72; 15.0 4.35", "at_the_highest_stress_r2SCAN": {"space_group": "R3m (160)", "stresses_xx_yy_zz_yz_xz_xy_GPa_tension_positive": [0.0, 0.0, 7.56, 0.0, 0.0, 0.0], "bonds_in_the_cell_with_their_lengths_unstrained_and_here_ang": ["1 Ga–Sb: 2.69 to 3.06", "3 Ga–Sb: 2.69 to 2.72"], "structure": {"cell_ang": [[-2.18, -1.259, 4.087], [2.18, -1.259, 4.087], [0.0, 2.517, 4.087]], "atoms_ang": ["Ga 0.000 0.000 0.002", "Sb 0.000 0.000 3.063"]}}, "gaps_there_on_HSE06's_mesh_eV": {"HSE06": 0.0, "r2SCAN": 0.0}, "run_times": ["r²SCAN relaxation of the crystal, in VASP, 2 runs (2 atoms): 126 to 235 s each on 16 vCPUs (AMD EPYC).", "r²SCAN relaxations along the path, in VASP, 2 runs (2 atoms): 677 to 1,301 s each on 16 vCPUs (AMD EPYC, Intel Xeon).", "r²SCAN single point at the peak, and a trial of moments, in VASP (2 atoms): 382 s on 16 vCPUs (AMD EPYC).", "HSE06 single point at the peak, in VASP (2 atoms): 1,413 s on 32 vCPUs (AMD EPYC).", "r²SCAN single point at the peak, in VASP (2 atoms): 34 s on 16 vCPUs (AMD EPYC).", "r²SCAN phonons and stiffness of the unstrained crystal, in VASP (32 atoms): 6,868 s on 32 vCPUs (Intel Xeon).", "r²SCAN phonons and stiffness of the strained crystal, in VASP (32 atoms): 18,092 s on 32 vCPUs (AMD EPYC).", "PBEsol relaxation of the crystal, in VASP (2 atoms): 32 s on 16 vCPUs (Intel Xeon).", "PBEsol relaxations along the path, in VASP (2 atoms): 585 s on 16 vCPUs (AMD EPYC).", "RPBE relaxation of the crystal, in VASP (2 atoms): 60 s on 16 vCPUs (AMD EPYC).", "RPBE relaxations along the path, in VASP (2 atoms): 668 s on 16 vCPUs (AMD EPYC)."]}